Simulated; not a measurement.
{"property": "local vibrational modes of a defect", "host": "3C-SiC", "formula": "SiC", "defect": "C on a site of Si paired with C on a site of Si", "symbol": "C_Si–C_Si", "charge": "+2", "space_group_of_the_host": "F-43m", "series": ["Local modes of C on a site of Si paired with another defect, in 3C-SiC", "Local modes of C_Si–C_Si in 3C-SiC, by charge", "Local modes of C_Si–C_Si(+2) across hosts"], "method": "Every value is calculated by DFT, and not measured, in the plane-wave PAW program VASP 6.6.1, and is in the meta-GGA r²SCAN unless it's under another method's name. The cell has 90 sites, on the lattice of r²SCAN in our DFT code, with one mean-value k-point, a cutoff of 500 eV and the PAW files C_GW_new and Si. Its charge has a uniform background, and its forces no correction for that. Each run began with a rough one in PBEsol, from neutral atoms, whose mismatch in charge can set off a BRMIX warning there. The form and spin that it starts from were the lowest at this charge in HSE06, in a search of many sites, shapes and spins in our DFT code, on an earlier build, in which this charge is stable for some Fermi levels. That leaves out states whose carrier spreads into the host's bands. Such a search misses a lower form in about 4% of cases. r²SCAN relaxed that start, and moved each light atom (C#1 and C#2) by ±0.02 Å along three axes. The other force constants began as the perfect supercell's in r²SCAN, with guessed springs for new bonds. Those that a local mode needs were then calculated, by further moves along it, until at least 95% of it lay along calculated moves. That analysis is by our own code. To compare methods, the screened hybrid HSE06 and the GGAs PBEsol and RPBE were each set to relax the defect in that cell, and to move it there along the highest of those modes, up to three (only the highest of a degenerate set), allowing for a small change in their shape. All keep that one lattice. Each method's own would change its values. There is no dispersion term, spin–orbit coupling, temperature or zero-point expansion of the lattice.", "lab_check": "For modes of heavier atoms, r²SCAN passed a check against 45 measured lines in semiconductors, with none in an oxide. It found no mode for one. Its harmonic values of the rest were 2.0% off on average and 9% at worst, and its changes between defects in one host were 8% off, with the right sign in 269 of the 270 that were over 3%. HSE06 was about 2% off, and PBEsol and RPBE 3 to 4% too low. Over both H and heavier atoms, 45 isotope shifts were 4.6% off. Most of the measured lines were read in abstracts, reviews and tables, and no mode in a gap of the host's bands was among them.", "known_error": "In 95 defects in oxides, nitrides and other crystals with wide gaps, a cell of about twice this size changed local modes by 0.5% on average and 2.6% at most, but for one that relaxed otherwise. A 2×2×2 k-mesh changed those of about 120 defects by 0.2% on average and 3% at most. Harder PAW files at 950 eV changed 115 defects' modes by 0.5% on average and 7% at most. Moving every atom changed three defects' by at most 0.2%. A mode near a band's edge can count as local in one cell and not in another, and one can be missed if it's weakly localised, above all in a gap, or if it lies mostly on a displaced neighbour. Under 1,000 cm⁻¹ HSE06's values, which come from its forces, are now and then rough. ", "definitions": "A local mode here lies outside the perfect crystal's phonon bands (over 1% above their top, or in a gap and 2.5% clear of them), and has at least 30% of its kinetic energy on the light atoms and their neighbours. The defect's other atoms may have modes of their own, which are given apart, and only where they were calculated and lie over 2% above the bands. The point group is that of the atoms within about 3 Å of the defect, to 0.05 Å. Modes that it makes degenerate are given as one, at their mean, since the cell's shape and its k-points can split them, and can lower the point group too. Wavenumbers are harmonic unless they're called anharmonic, and are for each element's commonest isotope. Whether a mode shows in infrared absorption or Raman scattering isn't calculated. A light atom's force constants and own wavenumbers are with every other atom held, along its three principal axes, and aren't lines of a spectrum. Its quartiles are those of the wavenumbers among which its kinetic energy along that axis is shared once all atoms move. Inside the host's bands these are rough, since they rest mostly on the perfect crystal's force constants, and are no sharp lines. A small v is a vacancy.", "notes": ["In the search this charge was not stable in r²SCAN, so it may not occur in equilibrium.", "In the search r²SCAN preferred a somewhat different structure, so in r²SCAN this one may be metastable.", "PBEsol has no values, as by our test it relaxed to another structure, or put the unpaired electrons elsewhere.", "RPBE has no values, as by our test it relaxed to another structure, or put the unpaired electrons elsewhere."], "structure_in_r²SCAN": {"shape": "One C lies on a 4-fold site of Si, with 4 C at 1.48 to 1.95 Å. One C lies 0.46 Å from a 4-fold site of Si, with 3 C at 1.53 Å. Those two atoms are 3.39 Å apart.", "point_group": "Cs", "atoms_Å": {"C#1": "0.000 0.000 0.000", "C#2": "-0.133 -2.390 -2.393", "C#3": "1.204 -0.610 -0.611", "C#4": "1.028 -3.091 -3.097", "C#5": "-0.832 -3.084 -1.222", "C#6": "-0.832 -1.220 -3.087", "C#7": "-0.866 1.011 -0.904", "C#8": "-0.864 -0.908 1.013", "C#9": "3.338 -1.022 -3.161", "C#10": "3.338 -3.157 -1.027"}, "largest_force_left_eV/Å": 0.005}, "electrons_in_r²SCAN": {"net_spin_μB": 0, "least_gap_within_one_spin_at_the_k_point_eV": 1.25, "energies_of_other_net_spins_above_it_unrelaxed_eV": {"2 μB": 1.21}}, "top_of_the_host's_phonon_bands_in_r²SCAN": "965 cm⁻¹, from the force constants of a perfect cell of 216 sites. Those lack the long-range field of the longest longitudinal optical waves, which may lie higher, or in a gap. Without that field a gap among the optical bands can also close, and a mode in it then isn't listed.", "local_modes": [{"r²SCAN_wavenumber_cm⁻¹": 1112, "degeneracy": 1, "lies": "15% above the host's phonon bands", "motion": "It mainly stretches C#3–C#1.", "shares_of_its_kinetic_energy": {"C#1": 0.53, "C#3": 0.42}, "moves_for_a_longest_of_1": {"C#1": "-0.88 0.34 0.34", "C#3": "0.77 -0.31 -0.31", "C#7": "0.12 0.00 -0.08", "C#8": "0.11 -0.09 0.00"}, "changes_of_bonds_with_those_moves": {"C#1–C#3": 1.88, "C#1–C#7": -0.52, "C#1–C#8": -0.5}, "direction_of_C#1's_move": "26° from a ⟨111⟩ direction", "isotopes_in_r²SCAN": [{"change": "¹³C in place of ¹²C at C#1 and C#2", "wavenumber_cm⁻¹": 1089, "shift_cm⁻¹": -22.8}, {"change": "¹³C in place of ¹²C at C#3", "wavenumber_cm⁻¹": 1094, "shift_cm⁻¹": -17.6}], "by_method_cm⁻¹": {"r²SCAN": 1112, "HSE06": 1197}, "methods'_range_as_%_of_their_mean": 7.4}, {"r²SCAN_wavenumber_cm⁻¹": 1008, "degeneracy": 1, "lies": "4% above the host's phonon bands, but so near them that the longest longitudinal optical waves, which the cell lacks, may reach it", "shares_of_its_kinetic_energy": {"C#2": 0.54, "C#4": 0.17, "C#6": 0.09, "C#5": 0.08}, "moves_for_a_longest_of_1": {"C#2": "-0.82 0.40 0.40", "C#4": "0.50 -0.17 -0.18", "C#5": "0.29 -0.12 -0.23", "C#6": "0.30 -0.24 -0.12", "C#7": "-0.03 0.03 0.04", "C#8": "-0.03 0.03 0.04", "C#9": "-0.04 -0.08 0.01", "C#10": "-0.04 0.01 -0.08"}, "changes_of_bonds_with_those_moves": {"C#2–C#4": 1.54, "C#2–C#6": -0.76, "C#2–C#5": -0.76}, "direction_of_C#2's_move": "20° from a ⟨111⟩ direction", "isotopes_in_r²SCAN": [{"change": "¹³C in place of ¹²C at C#1 and C#2", "wavenumber_cm⁻¹": 988, "shift_cm⁻¹": -20.5}], "by_method_cm⁻¹": {"r²SCAN": 1008, "HSE06": 1049}, "methods'_range_as_%_of_their_mean": 4.0}, {"r²SCAN_wavenumber_cm⁻¹": 1000, "degeneracy": 1, "lies": "4% above the host's phonon bands, but so near them that the longest longitudinal optical waves, which the cell lacks, may reach it", "shares_of_its_kinetic_energy": {"C#2": 0.53, "C#5": 0.13, "C#6": 0.13, "C#4": 0.07}, "moves_for_a_longest_of_1": {"C#1": "0.00 0.07 -0.07", "C#2": "0.00 0.70 -0.71", "C#3": "0.00 -0.05 0.04", "C#4": "0.00 -0.25 0.25", "C#5": "-0.03 -0.26 0.42", "C#6": "0.04 -0.42 0.27", "C#7": "-0.03 0.02 0.09", "C#8": "0.03 -0.08 -0.02"}, "changes_of_bonds_with_those_moves": {"C#1–C#7": -0.1, "C#2–C#6": -1.32, "C#2–C#5": 1.32}, "direction_of_C#2's_move": "0° from a ⟨110⟩ direction", "isotopes_in_r²SCAN": [{"change": "¹³C in place of ¹²C at C#1 and C#2", "wavenumber_cm⁻¹": 980, "shift_cm⁻¹": -20.0}], "by_method_cm⁻¹": {"r²SCAN": 1000, "HSE06": 1041}, "methods'_range_as_%_of_their_mean": 4.1}, {"r²SCAN_wavenumber_cm⁻¹": 717, "degeneracy": 1, "lies": "in the gap between the host's phonon bands, from 644 to 743 cm⁻¹", "motion": "It's mostly a motion of other atoms, with under a tenth of its kinetic energy on C#1 and C#2.", "shares_of_its_kinetic_energy": {"C#7": 0.23, "C#8": 0.21}, "moves_for_a_longest_of_1": {"C#1": "0.01 0.08 -0.07", "C#4": "0.01 0.13 -0.11", "C#5": "0.20 -0.15 -0.04", "C#6": "-0.22 0.06 0.11", "C#7": "0.63 0.60 0.49", "C#8": "-0.61 -0.54 -0.51", "C#9": "-0.12 0.00 0.14", "C#10": "0.04 -0.09 0.00"}, "changes_of_bonds_with_those_moves": {"C#1–C#7": -0.32, "C#1–C#8": 0.4}}, {"r²SCAN_wavenumber_cm⁻¹": 697, "degeneracy": 1, "lies": "in the gap between the host's phonon bands, from 644 to 743 cm⁻¹", "motion": "It's mostly a motion of other atoms, with under a tenth of its kinetic energy on C#1 and C#2.", "shares_of_its_kinetic_energy": {"C#9": 0.18, "C#10": 0.17, "C#8": 0.1, "C#7": 0.1, "C#4": 0.06, "C#3": 0.05, "C#5": 0.04, "C#6": 0.03}, "moves_for_a_longest_of_1": {"C#1": "0.02 -0.05 -0.01", "C#2": "0.01 0.06 -0.06", "C#3": "0.04 -0.38 0.39", "C#4": "0.01 0.41 -0.40", "C#5": "0.24 -0.37 0.01", "C#6": "-0.24 -0.02 0.36", "C#7": "0.44 -0.13 -0.58", "C#8": "-0.48 0.57 0.13", "C#9": "-0.69 -0.40 0.61", "C#10": "0.67 -0.58 0.41"}, "changes_of_bonds_with_those_moves": {"C#2–C#6": -0.14, "C#2–C#5": 0.15}}, {"r²SCAN_wavenumber_cm⁻¹": 682, "degeneracy": 1, "lies": "in the gap between the host's phonon bands, from 644 to 743 cm⁻¹", "motion": "It's mostly a motion of other atoms, with under a tenth of its kinetic energy on C#1 and C#2.", "shares_of_its_kinetic_energy": {"C#3": 0.2, "C#9": 0.15, "C#10": 0.15, "C#7": 0.14, "C#8": 0.14}, "moves_for_a_longest_of_1": {"C#1": "0.00 -0.09 0.10", "C#2": "0.00 -0.05 0.04", "C#3": "-0.01 0.70 -0.71", "C#4": "0.00 -0.04 0.06", "C#5": "-0.01 0.10 0.02", "C#6": "0.01 -0.01 -0.10", "C#7": "-0.51 -0.14 0.66", "C#8": "0.51 -0.64 0.12", "C#9": "-0.57 -0.32 0.57", "C#10": "0.59 -0.56 0.29"}}], "light_atoms_in_r²SCAN": [{"atom": "C#1", "neighbours_Å": {"C#3": 1.482, "C#7": 1.61, "C#8": 1.612}, "principal_axes": [{"axis": "-0.85 0.37 0.36", "force_constant_eV/Å²": 35.3, "own_wavenumber_cm⁻¹": 895, "quartiles_cm⁻¹": [570, 1110, 1110]}, {"axis": "0.00 -0.70 0.71", "force_constant_eV/Å²": 24.4, "own_wavenumber_cm⁻¹": 743, "quartiles_cm⁻¹": [580, 790, 900]}, {"axis": "0.52 0.61 0.60", "force_constant_eV/Å²": 9.21, "own_wavenumber_cm⁻¹": 457, "quartiles_cm⁻¹": [170, 400, 550]}]}, {"atom": "C#2", "neighbours_Å": {"C#4": 1.527, "C#6": 1.53, "C#5": 1.53}, "principal_axes": [{"axis": "0.83 -0.36 -0.43", "force_constant_eV/Å²": 30.8, "own_wavenumber_cm⁻¹": 835, "quartiles_cm⁻¹": [580, 1010, 1010]}, {"axis": "0.04 -0.72 0.69", "force_constant_eV/Å²": 30.2, "own_wavenumber_cm⁻¹": 827, "quartiles_cm⁻¹": [560, 1000, 1000]}, {"axis": "0.56 0.59 0.58", "force_constant_eV/Å²": 19.6, "own_wavenumber_cm⁻¹": 667, "quartiles_cm⁻¹": [550, 570, 800]}]}], "bonds_by_method_Å": {"C#1–C#3": {"r²SCAN": 1.482, "HSE06": 1.468}, "mean from C#2 to C#4, C#6 and C#5": {"r²SCAN": 1.529, "HSE06": 1.519}}, "host_crystal": {"primitive_cell_Å": ["2.1783 -2.1783 0.0000", "-2.1783 0.0000 -2.1783", "2.1783 2.1783 0.0000"], "supercell_matrices": {"90 sites": [[1, 2, 4], [-1, 3, 1], [-4, -3, -2]]}}, "run_times": ["r²SCAN relaxation, force constants and local modes, in VASP, in the small cell (90 atoms): 9,877 s on 16 vCPUs (AMD EPYC).", "HSE06 relaxation and displacements, in VASP, in the small cell (90 atoms): 4,198 s on 16 vCPUs (AMD EPYC).", "PBEsol relaxation and displacements, in VASP, in the small cell (90 atoms): 400 s on 16 vCPUs (AMD EPYC).", "RPBE relaxation and displacements, in VASP, in the small cell (90 atoms): 329 s on 16 vCPUs (AMD EPYC).", "r²SCAN single point at another spin, in VASP, in the small cell (90 atoms): 98 s on 16 vCPUs (AMD EPYC)."]}